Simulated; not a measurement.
{"material": "Pm-3m LaZn(110) on P-4m2 Si₃Ge(112) [diamond structure (110)]", "family": "metals on semiconductors and insulators", "design": {"substrate": "Si3Ge", "film": "LaZn", "fit": 1}, "method": "One abrupt interface between two stoichiometric slabs in vacuum, at 0 K, with the film strained to the substrate. Indices are on the axes of each space group's standard setting. Each crystal was relaxed beforehand in r²SCAN+rVV10 in VASP. The learned potential PET-MAD ranked its faces and endings, and with D3 chose the arrangement, and but for magnetic metals and some other magnets set the film's thinning and inner displacements and each slab's far face, which DFT holds as they are. r²SCAN+rVV10 in our DFT code (PAW, 480 eV, dipole correction) relaxed up to 6 Å on each side of the interface, and the same atoms of each slab alone, for up to three pairs of endings. The values are those of the pair with the highest work of separation less the cost of its two cuts, which is the potential's less what the bare slabs gain in DFT. Band edges are those of the unstrained bulk crystals in HSE06, plus any spin–orbit shift from r²SCAN in VASP, lined up by the atoms' potentials in each slab's middle, and followed to the interface along any field there.", "check_against_measurements": {"summary": "The barriers were compared with published measurements on 249 pairs, whatever face was measured and with a pair's two barriers related by its measured gap, and were 0.45 eV off for electrons and 0.53 for holes (root mean square), with the largest misses on wide gaps. Their differences between two substrates under one metal beat predicting none, though for electrons only narrowly without the gaps of over 5 eV, but those between two metals on one substrate didn't: they were 0.44 eV off against 0.38, though 70% of those measured at 0.2 eV or more had the right sign. The works were compared with those of 62 pairs, mostly from liquid drops on ceramics or glass and then raised by 28% (the median by which the solid metals' calculated surface energies exceed their liquids' measured surface tensions), and were 0.76 J/m² too high on average, most of all on nitrides, SiC and diamond, and their differences were worse than predicting none (1.04 against 0.54 J/m²). The dipole is unchecked. Where two metals' barriers were calculated to differ by 0.65 eV or more, the measured difference was typically a third of that, so a ranking of metals is the calculation's, and may not hold in real contacts. The 25 electron barriers that were calculated at 0.6 eV or less, with 1.5 eV or more for holes, were 0.5 eV too low on average. About a fifth of the library was added after this comparison: most of its magnets, ordered alloys and semimetals, every crystal of over 24 atoms, and those with Pr, Nd or a noble gas. Eleven electron barriers with those metals, seven of them Cr's, were then 0.77 eV off, or 0.43 without Cr on BN, which was 2.2 eV too low. Three more were stopped unfinished.", "properties": {"electron barrier": {"bar": "missed, with an error in a change of substrate of 0.63 eV, against a bar of 0.40 and 1.31 for predicting no change", "least_change_taken_as_resolved": "0.65 eV"}, "hole barrier": {"bar": "missed, with an error in a change of substrate of 0.80 eV, against a bar of 0.40 and 1.71 for predicting no change", "least_change_taken_as_resolved": "0.8 eV"}}, "failed": {"a barrier's change between two metals on one substrate": "an error of 0.44 eV, against a bar of 0.40 and 0.38 for predicting no change", "work of separation": "an error in a change of 1.04 J/m², against a bar of 0.45 and 0.54 for predicting no change"}}, "known_limit": "Against measurements of liquid metals on crystals with a gap, this method's works of separation did worse than predicting no change. They are those of ideal, clean faces, and can be many times the measured ones, above all on diamond, SiC and nitrides.", "warnings": ["Si₃Ge is a small ordered cell, which stands for a crystal whose mixed atoms are usually disordered. Its gap and band edges may differ from a random one's by a few tenths of an eV.", "Nothing tests how far the two crystals would react in time, or whether this interface could be grown. Other faces, endings or oxygen contents can give very different values."], "caution": "Some of these results are doubtful; see the notes after them.", "substrate": {"formula": "Si3Ge", "space_group": "P-4m2", "lattice_lengths_A": [3.868, 3.868, 5.496], "face": "(112)", "cells_in_the_ending": 1, "outer_planes_before_relaxing": "Si₃Ge, Si₃Ge at 2.0 Å", "on_the_relaxed_bare_face": "each element's outermost atom lies at a depth of 0.0 Å for Ge and 0.3 Å for Si", "hse06_gap_eV": 0.82, "r2scan_rvv10_gap_without_spin_orbit_coupling_eV": 0.47, "spin_orbit_coupling_included": true, "bare_ionisation_energy_eV": 5.25, "bare_electron_affinity_eV": 4.42}, "film": {"formula": "LaZn", "space_group": "Pm-3m", "lattice_lengths_A": [3.736, 3.736, 3.736], "face": "(110)", "cells_in_the_ending": 1, "outer_planes_before_relaxing": "LaZn, LaZn at 2.6 Å", "on_the_relaxed_bare_face": "each element's outermost atom lies at a depth of 0.0 Å for Zn and 0.0 Å for La", "note": "The lattice lengths are the unstrained crystal's, and the bare levels the strained film's.", "bare_work_function_eV": 3.21}, "fit": "2 cells of LaZn(110) on 1 of Si₃Ge(112), with [1-10] along [1-10], in 42.4 Å² and 72 atoms; the film is strained by +3.8% and +3.5% in the plane and −3.2% along its normal", "values": {"electron_barrier_eV": 0.33, "hole_barrier_eV": 0.5, "work_of_separation_J_per_m2": 2.7, "shortest_distance_across_A": 2.58, "interface_dipole_eV": -1.55}, "standard_errors": {}, "definitions": {"electron_barrier_eV": "The substrate's conduction edge less the Fermi level.", "hole_barrier_eV": "The Fermi level less the substrate's valence edge.", "work_of_separation_J_per_m2": "The energy to part the interface into two relaxed slabs, with the film still strained.", "shortest_distance_across_A": "The shortest distance between an atom of the substrate and one of the film.", "interface_dipole_eV": "How far joining raises the film's levels against the substrate's, from where a common vacuum level puts them."}, "search": ["the learned potential PET-MAD, with D3's dispersion, relaxed 32 placings, and has a work of separation of 2.68 J/m² for this one", "Si₃Ge ends, before relaxing and in one cell of its face, in Si₃Ge, Si₃Ge at 2.0 Å", "LaZn ends, before relaxing and in one cell of its face, in LaZn, LaZn at 2.6 Å", "Si₃Ge's indices are on its ordered cell's axes, and its (112) is the (110) face of its parent diamond structure", "the far face of Si₃Ge, away from the interface, is capped with hydrogen, which the count of atoms includes"], "other_endings": [], "bonding": "shortest distance across 2.58 Å (Zn–Si, the film's atom first); contacts within 1.17 times their covalent radii and 0.7 Å of both atoms' shortest: Zn–Si 7.1 per nm² at 2.58–2.72 Å, Zn–Ge 2.4 per nm² at 2.64 Å, La–Ge 4.7 per nm² at 3.07–3.08 Å, La–Si 14.1 per nm² at 3.09–3.37 Å", "structure": {"cell_A": [[5.47, 0.0, 0.0], [0.0, 7.754, 0.0], [0.0, 0.0, 48.0]], "symbols": "Si Ge Si Si Si Ge Si Si Si Ge Si Si Si Ge Si Si Si Ge Si Si Si Ge Si Si Si Ge Si Si Si Ge Si Si Si Ge Si Si Si Ge Si Si Si Ge Si Si Si Ge Si Si H H H H La Zn La Zn La Zn La Zn La Zn La Zn La Zn La Zn La Zn La Zn", "substrate_atoms": 52, "positions_from_the_learned_potential_A": [[1.41, 3.8, 7.95], [2.72, 5.78, 7.96], [2.72, 1.87, 7.98], [1.35, 7.72, 7.98], [4.11, 1.85, 9.87], [0.01, 3.82, 9.87], [5.47, 7.69, 9.89], [4.1, 5.77, 9.9], [1.37, 7.66, 11.8], [2.73, 1.87, 11.82], [2.74, 5.75, 11.82], [1.37, 3.84, 11.84], [4.1, 5.72, 13.74], [0.0, 7.68, 13.75], [0.0, 3.8, 13.75], [4.1, 1.89, 13.77], [1.37, 3.79, 15.67], [2.74, 5.75, 15.69], [2.74, 1.88, 15.69], [1.37, 7.71, 15.71], [4.1, 1.86, 17.61], [0.0, 3.82, 17.63], [0.0, 7.7, 17.63], [4.1, 5.78, 17.65], [1.37, 7.69, 19.55], [2.74, 1.89, 19.57], [2.74, 5.77, 19.57], [1.37, 3.85, 19.59], [4.1, 5.76, 21.49], [0.0, 7.72, 21.51], [0.0, 3.84, 21.51], [4.1, 1.92, 21.53], [1.37, 3.83, 23.43], [2.74, 5.79, 23.45], [2.74, 1.91, 23.45], [1.37, 7.75, 23.47], [4.1, 1.89, 25.38], [5.46, 3.85, 25.38], [5.45, 7.72, 25.35], [4.09, 5.81, 25.43], [1.37, 7.69, 27.23], [2.73, 1.9, 27.37], [2.73, 5.79, 27.37], [1.36, 3.87, 27.33], [4.0, 5.76, 29.38], [0.05, 7.7, 29.18], [5.44, 3.84, 29.18], [4.03, 1.91, 29.41], [0.53, 3.8, 6.74], [3.62, 5.8, 6.72], [3.58, 1.84, 6.75], [0.48, 7.72, 6.77], [1.35, 1.9, 41.28], [4.08, 3.84, 41.24], [4.08, 1.9, 38.76], [1.34, 3.84, 38.85], [1.34, 1.9, 36.26], [4.08, 3.84, 36.26], [4.01, 1.89, 33.81], [1.22, 3.84, 33.73], [1.35, 1.92, 31.15], [3.99, 3.83, 31.3], [1.35, 5.78, 41.28], [4.08, 7.71, 41.24], [4.08, 5.77, 38.76], [1.34, 7.71, 38.85], [1.34, 5.78, 36.26], [4.08, 7.71, 36.26], [4.01, 5.77, 33.81], [1.22, 7.71, 33.71], [1.34, 5.74, 31.15], [3.97, 7.71, 31.31]], "relaxed_positions_A": [[1.41, 3.8, 7.95], [2.72, 5.78, 7.96], [2.72, 1.87, 7.98], [1.35, 7.72, 7.98], [4.11, 1.85, 9.87], [0.01, 3.82, 9.87], [5.47, 7.69, 9.89], [4.1, 5.77, 9.9], [1.37, 7.66, 11.8], [2.73, 1.87, 11.82], [2.74, 5.75, 11.82], [1.37, 3.84, 11.84], [4.1, 5.72, 13.74], [0.0, 7.68, 13.75], [0.0, 3.8, 13.75], [4.1, 1.89, 13.77], [1.37, 3.79, 15.67], [2.74, 5.75, 15.69], [2.74, 1.88, 15.69], [1.37, 7.71, 15.71], [4.1, 1.86, 17.61], [0.0, 3.82, 17.63], [0.0, 7.7, 17.63], [4.1, 5.78, 17.65], [1.37, 7.69, 19.55], [2.74, 1.89, 19.57], [2.74, 5.77, 19.57], [1.37, 3.85, 19.59], [4.1, 5.76, 21.49], [0.0, 7.72, 21.51], [0.0, 3.84, 21.51], [4.1, 1.92, 21.53], [1.37, 3.83, 23.43], [2.74, 5.79, 23.45], [2.74, 1.91, 23.45], [1.37, 7.75, 23.47], [4.1, 1.89, 25.39], [5.47, 3.85, 25.38], [5.46, 7.72, 25.36], [4.1, 5.8, 25.42], [1.37, 7.69, 27.26], [2.73, 1.9, 27.37], [2.74, 5.78, 27.37], [1.36, 3.87, 27.33], [3.97, 5.76, 29.42], [0.05, 7.71, 29.23], [5.45, 3.85, 29.22], [4.0, 1.92, 29.44], [0.53, 3.8, 6.74], [3.62, 5.8, 6.72], [3.58, 1.84, 6.75], [0.48, 7.72, 6.77], [1.26, 1.9, 41.42], [3.99, 3.84, 41.39], [3.99, 1.9, 38.9], [1.25, 3.84, 39.0], [1.26, 1.9, 36.41], [3.99, 3.84, 36.41], [3.94, 1.9, 33.89], [1.19, 3.83, 33.87], [1.35, 1.92, 31.22], [3.97, 3.85, 31.34], [1.26, 5.78, 41.42], [3.99, 7.72, 41.39], [3.99, 5.78, 38.9], [1.25, 7.72, 39.0], [1.26, 5.78, 36.41], [3.99, 7.72, 36.41], [3.94, 5.77, 33.9], [1.18, 7.72, 33.85], [1.34, 5.76, 31.23], [3.96, 7.71, 31.36]], "largest_force_eV_per_A": 0.078}, "notes_on_the_results": {"warnings": ["Alone, the slab of Si₃Ge has states deep in its gap, as a face that isn't fully reconstructed does. Its bare levels, the dipole and the work may therefore be far from a real surface's, and so may the line-up where the crystals hardly bond."]}, "run_times": ["structure search with the learned potential PET-MAD and D3 (72 atoms): 175 s on 16 vCPUs (AMD EPYC).", "r²SCAN+rVV10 potentials and edges of a bulk crystal in our DFT code (4 atoms): 4 s on 16 vCPUs (AMD EPYC).", "HSE06 band edges of a bulk crystal in our DFT code (4 atoms): 7 s on 16 vCPUs (AMD EPYC).", "r²SCAN+rVV10 relaxation of a slab in our DFT code, 2 runs (52 to 72 atoms): 86 to 155 s each on 16 vCPUs (AMD EPYC, Intel Xeon).", "r²SCAN+rVV10 single point of a slab in our DFT code, 2 runs (52 to 72 atoms): 39 to 148 s each on 16 vCPUs (AMD EPYC, Intel Xeon).", "r²SCAN+rVV10 relaxation of a slab in our DFT code (20 atoms): 54 s on 16 vCPUs (Intel Xeon).", "r²SCAN+rVV10 single point of a slab in our DFT code (20 atoms): 114 s on 16 vCPUs (Intel Xeon)."]}